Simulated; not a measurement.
{"series": "Thermal ALD on Mo(111) with SiH4", "what_changes": "the metal's precursor", "about": "These values are gathered from the members' own records, and the series may have further members that aren't given here. A pair of members is compared in the methods that have both. The methods disagree on it if two put it in opposite orders, each by more than any stated margin, and it's otherwise too close to tell if one is within that margin. Signs are counted likewise. A percentage is null where the mean size is within the margin. Agreement between methods doesn't show that they're right.", "quantities": [{"quantity": "the lowest temperature at which the film grows, limited or not, in K", "methods_and_checks": ["Our own mean-field simulations of thermal ALD on one face of the film, every 25 °C from 50 to 650 °C, with rate constants from plane-wave DFT: rev-vdW-DF2's structures and vibrations, and each functional's single points. Doses are 10 Pa of the precursor for 2 s and 100 Pa of each co-reactant for 10 s. optB88-vdW is close kin to rev-vdW-DF2, and RPBE has no dispersion, which can give a molecule a false barrier to landing. The model has only the film's own surface and buries free carbon only where a quantity says so, so it can miss the decomposition that ends a real window. It assumes that by-products never return, so that an uphill cycle can run, that a dose of Si or B limits itself, and that just one layer of a compound film can react in a cycle, and mixes freely. It also assumes that H and a co-reactant's own species don't crowd the precursor's, though in DFT's layers they do. Many windows rest on that, so a note gives rev-vdW-DF2's value with shared crowding where it differs. Each cycle has its own list of steps, whose choice can change a carbon-bearing precursor's growth hundreds of times, and decide whether there is any. A full layer can jam, since a step's products need their whole size in it, which can give a false lack of growth. Growth can be very sensitive to those sizes: making one residue 7% smaller cut one cycle's a hundredfold, and giving fragments that differ only in H their own sizes, in place of one, moved some onsets by over 200 K, in several functionals alike. Growth counts as the film's where it's near its composition, the precursor doesn't go on depositing with its residues, and no one foreign solid stays favoured, with over one atom a nm² of its foreign elements on the face, through all the doses (in unlimited growth, the precursor's) of the last cycle, or of most of the last ones where they swing. One usually is after some dose, so a real film may be impure. Growth doesn't count as self-limited where a longer dose of the precursor, or of a co-reactant with Al or Zn, was found to raise the deposit steeply, to several layers. All four functionals put every checked deposition from a halide, a carbonyl or RuO4 too far uphill, by about half of its enthalpy's mean size, so a lack of growth, or etching, may be false even where they agree. This model missed our pass mark against published processes (70% of each outcome right, and temperatures within 50 K, better than guessing their median and 75% in order). So did an earlier version, whose cases guided its changes. It ran at its own doses, on flat faces, and is fitted to no case, but wasn't built blind to any. Growth counted, self-limited or not, at any temperature that the paper tried, unless one foreign solid stayed favoured. The figures are rev-vdW-DF2's. Its new cases are too few for a pass. Of 6 processes that grew the metal, it grew it in 3, but all of those are just old cases with one more dose. In 6 that grew an oxide or a nitride, it grew no metal, but nothing else either. For 7 precursors, its temperatures of decomposition were a mean 219 K from the published ones (42% of the absolute temperature; +162 K with its sign), or 120 K (23%; +40 K) if their carbon can become graphite, against 85 K for guessing their median. Many of the published ones are only upper bounds, and one is disputed. On the old cases, which are no test of the changes, it grew the metal in 19 of the 24 that did (RPBE in 4, and rev-vdW-DF2 in 2 if every adsorbate crowds every other), and wrongly in 3 of the 11 that didn't. It was off by 78 K (16%; +58 K) in 18 lowest reported temperatures of growth, against 47 K for guessing, and by 267 K (50%; +255 K) in 8 of decomposition, or 126 K (24%; +37 K) with graphite, against 86 K. Temperatures outside 50 to 650 °C count as those ends, and without graphite 9 of the 15 precursors didn't decompose below 650 °C. Most of the processes that grew the metal burn the ligands of Ru, Rh or Ir, and none confirms the model's growth from a chloride, or of a silicide or an aluminide. The model also missed our pass mark on published processes for Co, Cu, Ni, Pt, W and four nitrides, with no silicide or aluminide among them. They were listed beforehand, but the model was then changed after runs on closely related cycles, and a few weren't calculated. In rev-vdW-DF2 it grew the metal in 13 of 15 that did (7 if every adsorbate crowds every other, and 4 in RPBE), though two of those were only a Cu precursor's own decomposition. The count stayed at 13 until more of nitrogen's steps were added, which made it 14, but that came after these results had been seen, so the gain is no test. It grew the metal in just 2 of 12 more that had been set aside as poorer tests. It grew a conducting nitride in 2 of 10 that did, and only from 450 °C. Of 28 that gave an oxide, another nitride or nothing, it wrongly grew the conductor in 11 (4 with that crowding), and nothing in 14. With O₂ or O₃ as the only co-reactant, all 12 processes of Co, Cu, Ni and W really gave oxides, but it gave the metal in 7. It was off by a mean 122 K (23% of the absolute temperature; +89 K with its sign) in 11 lowest reported temperatures of growth, most of all on the nitrides, against 79 K for guessing their median. In 11 temperatures of decomposition, many only bounds and none on Cu or Ni, it was off by 264 K (51%; +264 K), or 135 K (26%; +84 K) with graphite, against 66 K. Those figures count as 650 °C the 2 that didn't grow below that, and the 7 that didn't decompose (1 with graphite)."], "members": [{"member": "Mo((CH3)3CN)2(N(CH3)2)2", "note": "None up to 923 K in rev-vdW-DF2, r²SCAN+rVV10, optB88-vdW and RPBE. The precursor's carbon has no sink in the model's main runs, so any that stays shuts the face, and limits the growth by assumption. A lack of deposition by the precursor alone, or a window's upper end, is therefore no sign that it's stable. In the other limit, if its carbon can also become graphite with no barrier, which may be too easy, the precursor alone first goes on depositing at 225 °C in rev-vdW-DF2. Only bare C atoms and chains become graphite, so any other fragments can jam the face, and delay that by over 100 K."}, {"member": "Mo(N(CH3)2)4", "note": "None up to 923 K in rev-vdW-DF2, r²SCAN+rVV10, optB88-vdW and RPBE. The precursor's carbon has no sink in the model's main runs, so any that stays shuts the face, and limits the growth by assumption. A lack of deposition by the precursor alone, or a window's upper end, is therefore no sign that it's stable. In the other limit, if its carbon can also become graphite with no barrier, which may be too easy, the precursor alone first goes on depositing at 225 °C in rev-vdW-DF2. Only bare C atoms and chains become graphite, so any other fragments can jam the face, and delay that by over 100 K."}, {"member": "MoCl4", "note": "With shared crowding, 748 K. The cycles already deposit from 473 K in rev-vdW-DF2 (solid MoSi2), 448 K in r²SCAN+rVV10 (solid MoSi2), 473 K in optB88-vdW (solid MoSi2) and 473 K in RPBE (solid MoSi2), and only the favouring of that solid keeps this from counting. How much of it would form wasn't calculated. At 400 °C rev-vdW-DF2 favours solid MoSi2 after SiH4, by 0.87 eV an atom. The model keeps such atoms on top, for another dose to remove, so a real film may be less pure, or that solid. MoCl3 leaves as fast as its vapour pressure in the model allows at 350 to 425 °C in r²SCAN+rVV10; 375 °C in optB88-vdW. That rate is an upper bound, and the pressure can be several powers of ten off, so any etching, onset or end of growth there is unsure.", "rev-vdW-DF2": 648.0, "r²SCAN+rVV10": 748.0, "optB88-vdW": 623.0, "RPBE": 623.0}, {"member": "MoCl5", "note": "None up to 923 K in RPBE. With shared crowding, none. At 450 °C rev-vdW-DF2 favours solid MoCl2 after MoCl5, by 0.33 eV an atom; and MoSi2 after SiH4, by 0.89 eV an atom. The model keeps such atoms on top, for another dose to remove, so a real film may be less pure, or that solid. MoCl4 leaves as fast as its vapour pressure in the model allows at 75 °C in optB88-vdW. That rate is an upper bound, and the pressure can be several powers of ten off, so any etching, onset or end of growth there is unsure. At 75 °C in optB88-vdW the cycles don't settle, but swing, and their mean is given. Such swings need the model's uniform layer, and may not be real.", "rev-vdW-DF2": 723.0, "r²SCAN+rVV10": 773.0, "optB88-vdW": 723.0}, {"member": "MoF6", "note": "With shared crowding, none. The cycles already deposit from 423 K in RPBE (solid MoSi2), and only the favouring of that solid keeps this from counting. How much of it would form wasn't calculated. At 350 °C rev-vdW-DF2 favours solid MoF3 after MoF6, by 0.35 eV an atom; and MoSi2 after SiH4, by 0.80 eV an atom. The model keeps such atoms on top, for another dose to remove, so a real film may be less pure, or that solid. MoF5 leaves as fast as its vapour pressure in the model allows at 50 to 75 °C in r²SCAN+rVV10. That rate is an upper bound, and the pressure can be several powers of ten off, so any etching, onset or end of growth there is unsure. Whether the film grows up to 400 °C in rev-vdW-DF2 is reversed if a metal atom can join or leave the film with one halogen, as at a kink. Near or below the simulated amounts of F*, DFT's layers rebuild the face or react, so their saturation is unsure, and a real face may go on reacting.", "rev-vdW-DF2": 573.0, "r²SCAN+rVV10": 698.0, "optB88-vdW": 573.0, "RPBE": 498.0}, {"member": "MoO2(acac)2", "note": "None up to 923 K in rev-vdW-DF2, r²SCAN+rVV10, optB88-vdW and RPBE. As the precursor lands, a ligand already lets go of much of its hold on the metal, so its binding includes that, and its first barriers aren't those of the whole molecule. Whether a search finds such a form is partly chance, and can make similar precursors' binding differ by over 2 eV. The precursor's carbon has no sink in the model's main runs, so any that stays shuts the face, and limits the growth by assumption. A lack of deposition by the precursor alone, or a window's upper end, is therefore no sign that it's stable. In the other limit, if its carbon can also become graphite with no barrier, which may be too easy, the precursor alone first goes on depositing at 475 °C in rev-vdW-DF2. Only bare C atoms and chains become graphite, so any other fragments can jam the face, and delay that by over 100 K."}, {"member": "MoO2Br2", "note": "None up to 923 K in rev-vdW-DF2, r²SCAN+rVV10 and optB88-vdW. The cycles already deposit from 723 K in RPBE (solid SiO2), and only the favouring of that solid keeps this from counting. How much of it would form wasn't calculated. MoO2Br or SiO leaves as fast as its vapour pressure in the model allows at 550 to 650 °C in rev-vdW-DF2; 525 to 550 °C in r²SCAN+rVV10; 500 to 650 °C in optB88-vdW; 425 to 525 °C in RPBE. That rate is an upper bound, and the pressure can be several powers of ten off, so any etching, onset or end of growth there is unsure. In rev-vdW-DF2 at 250 to 625 °C the cycles leave over 1.5 units of adsorbed oxide on each nm². Its crowding is from DFT's layers, which from 5 or 6 units a nm² are two storeys of linked oxide, so a real face may go on oxidising. Those curves are unsure among O*, and any oxyhalides keep their footprints. ", "RPBE": 798.0}, {"member": "MoO2Cl2", "note": "None up to 923 K in rev-vdW-DF2, r²SCAN+rVV10 and optB88-vdW. The cycles already deposit from 848 K in rev-vdW-DF2 (solid SiO2), 873 K in optB88-vdW (solid SiO2) and 723 K in RPBE (solid SiO2), and only the favouring of that solid keeps this from counting. How much of it would form wasn't calculated. MoO2Cl or MoO3 or SiO leaves as fast as its vapour pressure in the model allows at 550 to 650 °C in rev-vdW-DF2; 500 °C in r²SCAN+rVV10; 475 to 650 °C in optB88-vdW; 425 to 550 °C in RPBE. That rate is an upper bound, and the pressure can be several powers of ten off, so any etching, onset or end of growth there is unsure. In rev-vdW-DF2 at 250 to 650 °C the cycles leave over 1.5 units of adsorbed oxide on each nm². Its crowding is from DFT's layers, which from 5 or 6 units a nm² are two storeys of linked oxide, so a real face may go on oxidising. Those curves are unsure among O*, and any oxyhalides keep their footprints. ", "RPBE": 823.0}, {"member": "MoO2I2", "note": "None up to 923 K in rev-vdW-DF2, r²SCAN+rVV10 and optB88-vdW. The cycles already deposit from 898 K in optB88-vdW (solid SiO2) and 723 K in RPBE (solid SiO2), and only the favouring of that solid keeps this from counting. How much of it would form wasn't calculated. MoO2I or MoO3 or SiO leaves as fast as its vapour pressure in the model allows at 550 to 650 °C in rev-vdW-DF2; 525 to 650 °C in optB88-vdW; 425 to 550 °C in RPBE. That rate is an upper bound, and the pressure can be several powers of ten off, so any etching, onset or end of growth there is unsure. In rev-vdW-DF2 MoO2I2's dose is over 10,000 times its vapour pressure at 50 to 75 °C, so it would probably just condense there. The model doesn't let it, so any growth there may be false. In rev-vdW-DF2 at 225 to 650 °C the cycles leave over 1.5 units of adsorbed oxide on each nm². Its crowding is from DFT's layers, which from 5 or 6 units a nm² are two storeys of linked oxide, so a real face may go on oxidising. Those curves are unsure among O*, and any oxyhalides keep their footprints. ", "RPBE": 823.0}, {"member": "MoOCl4", "note": "None up to 923 K in rev-vdW-DF2, r²SCAN+rVV10, optB88-vdW and RPBE. The cycles already deposit from 473 K in rev-vdW-DF2 (solid MoSi2), 473 K in optB88-vdW (solid MoSi2) and 448 K in RPBE (solid MoSi2), and only the favouring of that solid keeps this from counting. How much of it would form wasn't calculated. "}], "agreement": {"margin": 25.0, "all methods but RPBE": {"on_each_member's_sign": {"agree": 3, "disagree": 0}, "on_each_pair's_order": {"agree": 2, "disagree": 0, "too_close_to_tell": 1}}, "all methods": {"on_each_member's_sign": {"agree": 3, "disagree": 0}, "on_each_pair's_order": {"agree": 2, "disagree": 0, "too_close_to_tell": 1}}, "r²SCAN+rVV10 against rev-vdW-DF2": {"on_each_member's_sign": {"agree": 3, "disagree": 0}, "on_each_pair's_order": {"agree": 2, "disagree": 0, "too_close_to_tell": 1}, "mean_difference": 91.7, "mean_absolute_difference_as_percent_of_the_mean_size": 14.1, "mean_absolute_difference_in_changes_between_members_as_percent_of_their_mean_size": 50.0}, "optB88-vdW against rev-vdW-DF2": {"on_each_member's_sign": {"agree": 3, "disagree": 0}, "on_each_pair's_order": {"agree": 3, "disagree": 0}, "mean_difference": -8.33, "mean_absolute_difference_as_percent_of_the_mean_size": 1.3, "mean_absolute_difference_in_changes_between_members_as_percent_of_their_mean_size": 16.7}, "RPBE against rev-vdW-DF2": {"on_each_member's_sign": {"agree": 2, "disagree": 0}, "on_each_pair's_order": {"agree": 1, "disagree": 0}, "mean_difference": -50.0, "mean_absolute_difference_as_percent_of_the_mean_size": 8.2, "mean_absolute_difference_in_changes_between_members_as_percent_of_their_mean_size": 66.7}}}, {"quantity": "the lowest temperature at which the precursor by itself goes on depositing its metal, or a carbide, nitride, oxide or phosphide of it, in K", "methods_and_checks": ["Our own mean-field simulations of thermal ALD on one face of the film, every 25 °C from 50 to 650 °C, with rate constants from plane-wave DFT: rev-vdW-DF2's structures and vibrations, and each functional's single points. Doses are 10 Pa of the precursor for 2 s and 100 Pa of each co-reactant for 10 s. optB88-vdW is close kin to rev-vdW-DF2, and RPBE has no dispersion, which can give a molecule a false barrier to landing. The model has only the film's own surface and buries free carbon only where a quantity says so, so it can miss the decomposition that ends a real window. It assumes that by-products never return, so that an uphill cycle can run, that a dose of Si or B limits itself, and that just one layer of a compound film can react in a cycle, and mixes freely. It also assumes that H and a co-reactant's own species don't crowd the precursor's, though in DFT's layers they do. Many windows rest on that, so a note gives rev-vdW-DF2's value with shared crowding where it differs. Each cycle has its own list of steps, whose choice can change a carbon-bearing precursor's growth hundreds of times, and decide whether there is any. A full layer can jam, since a step's products need their whole size in it, which can give a false lack of growth. Growth can be very sensitive to those sizes: making one residue 7% smaller cut one cycle's a hundredfold, and giving fragments that differ only in H their own sizes, in place of one, moved some onsets by over 200 K, in several functionals alike. Growth counts as the film's where it's near its composition, the precursor doesn't go on depositing with its residues, and no one foreign solid stays favoured, with over one atom a nm² of its foreign elements on the face, through all the doses (in unlimited growth, the precursor's) of the last cycle, or of most of the last ones where they swing. One usually is after some dose, so a real film may be impure. Growth doesn't count as self-limited where a longer dose of the precursor, or of a co-reactant with Al or Zn, was found to raise the deposit steeply, to several layers. All four functionals put every checked deposition from a halide, a carbonyl or RuO4 too far uphill, by about half of its enthalpy's mean size, so a lack of growth, or etching, may be false even where they agree. This model missed our pass mark against published processes (70% of each outcome right, and temperatures within 50 K, better than guessing their median and 75% in order). So did an earlier version, whose cases guided its changes. It ran at its own doses, on flat faces, and is fitted to no case, but wasn't built blind to any. Growth counted, self-limited or not, at any temperature that the paper tried, unless one foreign solid stayed favoured. The figures are rev-vdW-DF2's. Its new cases are too few for a pass. Of 6 processes that grew the metal, it grew it in 3, but all of those are just old cases with one more dose. In 6 that grew an oxide or a nitride, it grew no metal, but nothing else either. For 7 precursors, its temperatures of decomposition were a mean 219 K from the published ones (42% of the absolute temperature; +162 K with its sign), or 120 K (23%; +40 K) if their carbon can become graphite, against 85 K for guessing their median. Many of the published ones are only upper bounds, and one is disputed. On the old cases, which are no test of the changes, it grew the metal in 19 of the 24 that did (RPBE in 4, and rev-vdW-DF2 in 2 if every adsorbate crowds every other), and wrongly in 3 of the 11 that didn't. It was off by 78 K (16%; +58 K) in 18 lowest reported temperatures of growth, against 47 K for guessing, and by 267 K (50%; +255 K) in 8 of decomposition, or 126 K (24%; +37 K) with graphite, against 86 K. Temperatures outside 50 to 650 °C count as those ends, and without graphite 9 of the 15 precursors didn't decompose below 650 °C. Most of the processes that grew the metal burn the ligands of Ru, Rh or Ir, and none confirms the model's growth from a chloride, or of a silicide or an aluminide. The model also missed our pass mark on published processes for Co, Cu, Ni, Pt, W and four nitrides, with no silicide or aluminide among them. They were listed beforehand, but the model was then changed after runs on closely related cycles, and a few weren't calculated. In rev-vdW-DF2 it grew the metal in 13 of 15 that did (7 if every adsorbate crowds every other, and 4 in RPBE), though two of those were only a Cu precursor's own decomposition. The count stayed at 13 until more of nitrogen's steps were added, which made it 14, but that came after these results had been seen, so the gain is no test. It grew the metal in just 2 of 12 more that had been set aside as poorer tests. It grew a conducting nitride in 2 of 10 that did, and only from 450 °C. Of 28 that gave an oxide, another nitride or nothing, it wrongly grew the conductor in 11 (4 with that crowding), and nothing in 14. With O₂ or O₃ as the only co-reactant, all 12 processes of Co, Cu, Ni and W really gave oxides, but it gave the metal in 7. It was off by a mean 122 K (23% of the absolute temperature; +89 K with its sign) in 11 lowest reported temperatures of growth, most of all on the nitrides, against 79 K for guessing their median. In 11 temperatures of decomposition, many only bounds and none on Cu or Ni, it was off by 264 K (51%; +264 K), or 135 K (26%; +84 K) with graphite, against 66 K. Those figures count as 650 °C the 2 that didn't grow below that, and the 7 that didn't decompose (1 with graphite)."], "members": [{"member": "Mo((CH3)3CN)2(N(CH3)2)2", "note": "No temperature can be given in rev-vdW-DF2, r²SCAN+rVV10, optB88-vdW and RPBE. With shared crowding, 498 K. The precursor's carbon has no sink in the model's main runs, so any that stays shuts the face, and limits the growth by assumption. A lack of deposition by the precursor alone, or a window's upper end, is therefore no sign that it's stable. In the other limit, if its carbon can also become graphite with no barrier, which may be too easy, the precursor alone first goes on depositing at 225 °C in rev-vdW-DF2. Only bare C atoms and chains become graphite, so any other fragments can jam the face, and delay that by over 100 K."}, {"member": "Mo(N(CH3)2)4", "note": "No temperature can be given in rev-vdW-DF2, r²SCAN+rVV10, optB88-vdW and RPBE. With shared crowding, 448 K. The precursor's carbon has no sink in the model's main runs, so any that stays shuts the face, and limits the growth by assumption. A lack of deposition by the precursor alone, or a window's upper end, is therefore no sign that it's stable. In the other limit, if its carbon can also become graphite with no barrier, which may be too easy, the precursor alone first goes on depositing at 225 °C in rev-vdW-DF2. Only bare C atoms and chains become graphite, so any other fragments can jam the face, and delay that by over 100 K."}, {"member": "MoCl4", "note": "None up to 923 K in rev-vdW-DF2, r²SCAN+rVV10, optB88-vdW and RPBE."}, {"member": "MoCl5", "note": "None up to 923 K in rev-vdW-DF2, r²SCAN+rVV10, optB88-vdW and RPBE."}, {"member": "MoF6", "note": "None up to 923 K in rev-vdW-DF2, r²SCAN+rVV10, optB88-vdW and RPBE. Near or below the simulated amounts of F*, DFT's layers rebuild the face or react, so their saturation is unsure, and a real face may go on reacting."}, {"member": "MoO2(acac)2", "note": "No temperature can be given in rev-vdW-DF2, r²SCAN+rVV10, optB88-vdW and RPBE. As the precursor lands, a ligand already lets go of much of its hold on the metal, so its binding includes that, and its first barriers aren't those of the whole molecule. Whether a search finds such a form is partly chance, and can make similar precursors' binding differ by over 2 eV. The precursor's carbon has no sink in the model's main runs, so any that stays shuts the face, and limits the growth by assumption. A lack of deposition by the precursor alone, or a window's upper end, is therefore no sign that it's stable. In the other limit, if its carbon can also become graphite with no barrier, which may be too easy, the precursor alone first goes on depositing at 475 °C in rev-vdW-DF2. Only bare C atoms and chains become graphite, so any other fragments can jam the face, and delay that by over 100 K."}, {"member": "MoO2Br2", "note": "None up to 923 K in RPBE. MoO2Br leaves as fast as its vapour pressure in the model allows at 525 to 550 °C in r²SCAN+rVV10; 500 to 525 °C in optB88-vdW. That rate is an upper bound, and the pressure can be several powers of ten off, so any etching, onset or end of growth there is unsure. In rev-vdW-DF2 at 250 to 625 °C the cycles leave over 1.5 units of adsorbed oxide on each nm². Its crowding is from DFT's layers, which from 5 or 6 units a nm² are two storeys of linked oxide, so a real face may go on oxidising. Those curves are unsure among O*, and any oxyhalides keep their footprints. ", "rev-vdW-DF2": 748.0, "r²SCAN+rVV10": 898.0, "optB88-vdW": 773.0}, {"member": "MoO2Cl2", "note": "None up to 923 K in rev-vdW-DF2, r²SCAN+rVV10, optB88-vdW and RPBE. MoO2Cl leaves as fast as its vapour pressure in the model allows at 500 °C in r²SCAN+rVV10. That rate is an upper bound, and the pressure can be several powers of ten off, so any etching, onset or end of growth there is unsure. In rev-vdW-DF2 at 250 to 650 °C the cycles leave over 1.5 units of adsorbed oxide on each nm². Its crowding is from DFT's layers, which from 5 or 6 units a nm² are two storeys of linked oxide, so a real face may go on oxidising. Those curves are unsure among O*, and any oxyhalides keep their footprints. "}, {"member": "MoO2I2", "note": "None up to 923 K in RPBE. MoO2I or MoO3 leaves as fast as its vapour pressure in the model allows at 550 and 650 °C in rev-vdW-DF2; 550 to 650 °C in optB88-vdW. That rate is an upper bound, and the pressure can be several powers of ten off, so any etching, onset or end of growth there is unsure. In rev-vdW-DF2 MoO2I2's dose is over 10,000 times its vapour pressure at 50 to 75 °C, so it would probably just condense there. The model doesn't let it, so any growth there may be false. In rev-vdW-DF2 at 225 to 650 °C the cycles leave over 1.5 units of adsorbed oxide on each nm². Its crowding is from DFT's layers, which from 5 or 6 units a nm² are two storeys of linked oxide, so a real face may go on oxidising. Those curves are unsure among O*, and any oxyhalides keep their footprints. ", "rev-vdW-DF2": 523.0, "r²SCAN+rVV10": 573.0, "optB88-vdW": 498.0}, {"member": "MoOCl4", "note": "None up to 923 K in rev-vdW-DF2, r²SCAN+rVV10, optB88-vdW and RPBE."}], "agreement": {"margin": 25.0, "all methods": {"on_each_member's_sign": {"agree": 2, "disagree": 0}, "on_each_pair's_order": {"agree": 1, "disagree": 0}}, "r²SCAN+rVV10 against rev-vdW-DF2": {"on_each_member's_sign": {"agree": 2, "disagree": 0}, "on_each_pair's_order": {"agree": 1, "disagree": 0}, "mean_difference": 100.0, "mean_absolute_difference_as_percent_of_the_mean_size": 15.7, "mean_absolute_difference_in_changes_between_members_as_percent_of_their_mean_size": 44.4}, "optB88-vdW against rev-vdW-DF2": {"on_each_member's_sign": {"agree": 2, "disagree": 0}, "on_each_pair's_order": {"agree": 1, "disagree": 0}, "mean_difference": 0.0, "mean_absolute_difference_as_percent_of_the_mean_size": 3.9, "mean_absolute_difference_in_changes_between_members_as_percent_of_their_mean_size": 22.2}}}, {"quantity": "the lowest temperature at which one dose of the precursor by itself leaves a C atom a nm² in broken ligands, in K", "methods_and_checks": ["Our own mean-field simulations of thermal ALD on one face of the film, every 25 °C from 50 to 650 °C, with rate constants from plane-wave DFT: rev-vdW-DF2's structures and vibrations, and each functional's single points. Doses are 10 Pa of the precursor for 2 s and 100 Pa of each co-reactant for 10 s. optB88-vdW is close kin to rev-vdW-DF2, and RPBE has no dispersion, which can give a molecule a false barrier to landing. The model has only the film's own surface and buries free carbon only where a quantity says so, so it can miss the decomposition that ends a real window. It assumes that by-products never return, so that an uphill cycle can run, that a dose of Si or B limits itself, and that just one layer of a compound film can react in a cycle, and mixes freely. It also assumes that H and a co-reactant's own species don't crowd the precursor's, though in DFT's layers they do. Many windows rest on that, so a note gives rev-vdW-DF2's value with shared crowding where it differs. Each cycle has its own list of steps, whose choice can change a carbon-bearing precursor's growth hundreds of times, and decide whether there is any. A full layer can jam, since a step's products need their whole size in it, which can give a false lack of growth. Growth can be very sensitive to those sizes: making one residue 7% smaller cut one cycle's a hundredfold, and giving fragments that differ only in H their own sizes, in place of one, moved some onsets by over 200 K, in several functionals alike. Growth counts as the film's where it's near its composition, the precursor doesn't go on depositing with its residues, and no one foreign solid stays favoured, with over one atom a nm² of its foreign elements on the face, through all the doses (in unlimited growth, the precursor's) of the last cycle, or of most of the last ones where they swing. One usually is after some dose, so a real film may be impure. Growth doesn't count as self-limited where a longer dose of the precursor, or of a co-reactant with Al or Zn, was found to raise the deposit steeply, to several layers. All four functionals put every checked deposition from a halide, a carbonyl or RuO4 too far uphill, by about half of its enthalpy's mean size, so a lack of growth, or etching, may be false even where they agree. This model missed our pass mark against published processes (70% of each outcome right, and temperatures within 50 K, better than guessing their median and 75% in order). So did an earlier version, whose cases guided its changes. It ran at its own doses, on flat faces, and is fitted to no case, but wasn't built blind to any. Growth counted, self-limited or not, at any temperature that the paper tried, unless one foreign solid stayed favoured. The figures are rev-vdW-DF2's. Its new cases are too few for a pass. Of 6 processes that grew the metal, it grew it in 3, but all of those are just old cases with one more dose. In 6 that grew an oxide or a nitride, it grew no metal, but nothing else either. For 7 precursors, its temperatures of decomposition were a mean 219 K from the published ones (42% of the absolute temperature; +162 K with its sign), or 120 K (23%; +40 K) if their carbon can become graphite, against 85 K for guessing their median. Many of the published ones are only upper bounds, and one is disputed. On the old cases, which are no test of the changes, it grew the metal in 19 of the 24 that did (RPBE in 4, and rev-vdW-DF2 in 2 if every adsorbate crowds every other), and wrongly in 3 of the 11 that didn't. It was off by 78 K (16%; +58 K) in 18 lowest reported temperatures of growth, against 47 K for guessing, and by 267 K (50%; +255 K) in 8 of decomposition, or 126 K (24%; +37 K) with graphite, against 86 K. Temperatures outside 50 to 650 °C count as those ends, and without graphite 9 of the 15 precursors didn't decompose below 650 °C. Most of the processes that grew the metal burn the ligands of Ru, Rh or Ir, and none confirms the model's growth from a chloride, or of a silicide or an aluminide. The model also missed our pass mark on published processes for Co, Cu, Ni, Pt, W and four nitrides, with no silicide or aluminide among them. They were listed beforehand, but the model was then changed after runs on closely related cycles, and a few weren't calculated. In rev-vdW-DF2 it grew the metal in 13 of 15 that did (7 if every adsorbate crowds every other, and 4 in RPBE), though two of those were only a Cu precursor's own decomposition. The count stayed at 13 until more of nitrogen's steps were added, which made it 14, but that came after these results had been seen, so the gain is no test. It grew the metal in just 2 of 12 more that had been set aside as poorer tests. It grew a conducting nitride in 2 of 10 that did, and only from 450 °C. Of 28 that gave an oxide, another nitride or nothing, it wrongly grew the conductor in 11 (4 with that crowding), and nothing in 14. With O₂ or O₃ as the only co-reactant, all 12 processes of Co, Cu, Ni and W really gave oxides, but it gave the metal in 7. It was off by a mean 122 K (23% of the absolute temperature; +89 K with its sign) in 11 lowest reported temperatures of growth, most of all on the nitrides, against 79 K for guessing their median. In 11 temperatures of decomposition, many only bounds and none on Cu or Ni, it was off by 264 K (51%; +264 K), or 135 K (26%; +84 K) with graphite, against 66 K. Those figures count as 650 °C the 2 that didn't grow below that, and the 7 that didn't decompose (1 with graphite)."], "members": [{"member": "Mo((CH3)3CN)2(N(CH3)2)2", "note": "None up to 923 K in RPBE. Perhaps lower in rev-vdW-DF2, r²SCAN+rVV10 and optB88-vdW. The precursor's carbon has no sink in the model's main runs, so any that stays shuts the face, and limits the growth by assumption. A lack of deposition by the precursor alone, or a window's upper end, is therefore no sign that it's stable. In the other limit, if its carbon can also become graphite with no barrier, which may be too easy, the precursor alone first goes on depositing at 225 °C in rev-vdW-DF2. Only bare C atoms and chains become graphite, so any other fragments can jam the face, and delay that by over 100 K.", "rev-vdW-DF2": 323.0, "r²SCAN+rVV10": 323.0, "optB88-vdW": 323.0}, {"member": "Mo(N(CH3)2)4", "note": "Perhaps lower in rev-vdW-DF2, r²SCAN+rVV10, optB88-vdW and RPBE. The precursor's carbon has no sink in the model's main runs, so any that stays shuts the face, and limits the growth by assumption. A lack of deposition by the precursor alone, or a window's upper end, is therefore no sign that it's stable. In the other limit, if its carbon can also become graphite with no barrier, which may be too easy, the precursor alone first goes on depositing at 225 °C in rev-vdW-DF2. Only bare C atoms and chains become graphite, so any other fragments can jam the face, and delay that by over 100 K.", "rev-vdW-DF2": 323.0, "r²SCAN+rVV10": 323.0, "optB88-vdW": 323.0, "RPBE": 323.0}, {"member": "MoO2(acac)2", "note": "Perhaps lower in rev-vdW-DF2, r²SCAN+rVV10, optB88-vdW and RPBE. As the precursor lands, a ligand already lets go of much of its hold on the metal, so its binding includes that, and its first barriers aren't those of the whole molecule. Whether a search finds such a form is partly chance, and can make similar precursors' binding differ by over 2 eV. The precursor's carbon has no sink in the model's main runs, so any that stays shuts the face, and limits the growth by assumption. A lack of deposition by the precursor alone, or a window's upper end, is therefore no sign that it's stable. In the other limit, if its carbon can also become graphite with no barrier, which may be too easy, the precursor alone first goes on depositing at 475 °C in rev-vdW-DF2. Only bare C atoms and chains become graphite, so any other fragments can jam the face, and delay that by over 100 K.", "rev-vdW-DF2": 323.0, "r²SCAN+rVV10": 323.0, "optB88-vdW": 323.0, "RPBE": 323.0}], "agreement": {"margin": 25.0, "all methods but RPBE": {"on_each_member's_sign": {"agree": 3, "disagree": 0}, "on_each_pair's_order": {"agree": 0, "disagree": 0, "too_close_to_tell": 3}}, "all methods": {"on_each_member's_sign": {"agree": 3, "disagree": 0}, "on_each_pair's_order": {"agree": 0, "disagree": 0, "too_close_to_tell": 3}}, "r²SCAN+rVV10 against rev-vdW-DF2": {"on_each_member's_sign": {"agree": 3, "disagree": 0}, "on_each_pair's_order": {"agree": 0, "disagree": 0, "too_close_to_tell": 3}, "mean_difference": 0.0, "mean_absolute_difference_as_percent_of_the_mean_size": 0.0, "mean_absolute_difference_in_changes_between_members_as_percent_of_their_mean_size": null}, "optB88-vdW against rev-vdW-DF2": {"on_each_member's_sign": {"agree": 3, "disagree": 0}, "on_each_pair's_order": {"agree": 0, "disagree": 0, "too_close_to_tell": 3}, "mean_difference": 0.0, "mean_absolute_difference_as_percent_of_the_mean_size": 0.0, "mean_absolute_difference_in_changes_between_members_as_percent_of_their_mean_size": null}, "RPBE against rev-vdW-DF2": {"on_each_member's_sign": {"agree": 2, "disagree": 0}, "on_each_pair's_order": {"agree": 0, "disagree": 0, "too_close_to_tell": 1}, "mean_difference": 0.0, "mean_absolute_difference_as_percent_of_the_mean_size": 0.0, "mean_absolute_difference_in_changes_between_members_as_percent_of_their_mean_size": null}}}, {"quantity": "the lowest temperature at which the precursor by itself goes on depositing if its carbon can also become graphite with no barrier, in K", "methods_and_checks": ["Our own mean-field simulations of thermal ALD on one face of the film, every 25 °C from 50 to 650 °C, with rate constants from plane-wave DFT: rev-vdW-DF2's structures and vibrations, and each functional's single points. Doses are 10 Pa of the precursor for 2 s and 100 Pa of each co-reactant for 10 s. optB88-vdW is close kin to rev-vdW-DF2, and RPBE has no dispersion, which can give a molecule a false barrier to landing. The model has only the film's own surface and buries free carbon only where a quantity says so, so it can miss the decomposition that ends a real window. It assumes that by-products never return, so that an uphill cycle can run, that a dose of Si or B limits itself, and that just one layer of a compound film can react in a cycle, and mixes freely. It also assumes that H and a co-reactant's own species don't crowd the precursor's, though in DFT's layers they do. Many windows rest on that, so a note gives rev-vdW-DF2's value with shared crowding where it differs. Each cycle has its own list of steps, whose choice can change a carbon-bearing precursor's growth hundreds of times, and decide whether there is any. A full layer can jam, since a step's products need their whole size in it, which can give a false lack of growth. Growth can be very sensitive to those sizes: making one residue 7% smaller cut one cycle's a hundredfold, and giving fragments that differ only in H their own sizes, in place of one, moved some onsets by over 200 K, in several functionals alike. Growth counts as the film's where it's near its composition, the precursor doesn't go on depositing with its residues, and no one foreign solid stays favoured, with over one atom a nm² of its foreign elements on the face, through all the doses (in unlimited growth, the precursor's) of the last cycle, or of most of the last ones where they swing. One usually is after some dose, so a real film may be impure. Growth doesn't count as self-limited where a longer dose of the precursor, or of a co-reactant with Al or Zn, was found to raise the deposit steeply, to several layers. All four functionals put every checked deposition from a halide, a carbonyl or RuO4 too far uphill, by about half of its enthalpy's mean size, so a lack of growth, or etching, may be false even where they agree. This model missed our pass mark against published processes (70% of each outcome right, and temperatures within 50 K, better than guessing their median and 75% in order). So did an earlier version, whose cases guided its changes. It ran at its own doses, on flat faces, and is fitted to no case, but wasn't built blind to any. Growth counted, self-limited or not, at any temperature that the paper tried, unless one foreign solid stayed favoured. The figures are rev-vdW-DF2's. Its new cases are too few for a pass. Of 6 processes that grew the metal, it grew it in 3, but all of those are just old cases with one more dose. In 6 that grew an oxide or a nitride, it grew no metal, but nothing else either. For 7 precursors, its temperatures of decomposition were a mean 219 K from the published ones (42% of the absolute temperature; +162 K with its sign), or 120 K (23%; +40 K) if their carbon can become graphite, against 85 K for guessing their median. Many of the published ones are only upper bounds, and one is disputed. On the old cases, which are no test of the changes, it grew the metal in 19 of the 24 that did (RPBE in 4, and rev-vdW-DF2 in 2 if every adsorbate crowds every other), and wrongly in 3 of the 11 that didn't. It was off by 78 K (16%; +58 K) in 18 lowest reported temperatures of growth, against 47 K for guessing, and by 267 K (50%; +255 K) in 8 of decomposition, or 126 K (24%; +37 K) with graphite, against 86 K. Temperatures outside 50 to 650 °C count as those ends, and without graphite 9 of the 15 precursors didn't decompose below 650 °C. Most of the processes that grew the metal burn the ligands of Ru, Rh or Ir, and none confirms the model's growth from a chloride, or of a silicide or an aluminide. The model also missed our pass mark on published processes for Co, Cu, Ni, Pt, W and four nitrides, with no silicide or aluminide among them. They were listed beforehand, but the model was then changed after runs on closely related cycles, and a few weren't calculated. In rev-vdW-DF2 it grew the metal in 13 of 15 that did (7 if every adsorbate crowds every other, and 4 in RPBE), though two of those were only a Cu precursor's own decomposition. The count stayed at 13 until more of nitrogen's steps were added, which made it 14, but that came after these results had been seen, so the gain is no test. It grew the metal in just 2 of 12 more that had been set aside as poorer tests. It grew a conducting nitride in 2 of 10 that did, and only from 450 °C. Of 28 that gave an oxide, another nitride or nothing, it wrongly grew the conductor in 11 (4 with that crowding), and nothing in 14. With O₂ or O₃ as the only co-reactant, all 12 processes of Co, Cu, Ni and W really gave oxides, but it gave the metal in 7. It was off by a mean 122 K (23% of the absolute temperature; +89 K with its sign) in 11 lowest reported temperatures of growth, most of all on the nitrides, against 79 K for guessing their median. In 11 temperatures of decomposition, many only bounds and none on Cu or Ni, it was off by 264 K (51%; +264 K), or 135 K (26%; +84 K) with graphite, against 66 K. Those figures count as 650 °C the 2 that didn't grow below that, and the 7 that didn't decompose (1 with graphite)."], "members": [{"member": "Mo((CH3)3CN)2(N(CH3)2)2", "note": "No temperature can be given in RPBE. The precursor's carbon has no sink in the model's main runs, so any that stays shuts the face, and limits the growth by assumption. A lack of deposition by the precursor alone, or a window's upper end, is therefore no sign that it's stable. In the other limit, if its carbon can also become graphite with no barrier, which may be too easy, the precursor alone first goes on depositing at 225 °C in rev-vdW-DF2. Only bare C atoms and chains become graphite, so any other fragments can jam the face, and delay that by over 100 K.", "rev-vdW-DF2": 498.0, "r²SCAN+rVV10": 523.0, "optB88-vdW": 523.0}, {"member": "Mo(N(CH3)2)4", "note": "No temperature can be given in RPBE. Perhaps lower in optB88-vdW. With shared crowding, 323 K. The precursor's carbon has no sink in the model's main runs, so any that stays shuts the face, and limits the growth by assumption. A lack of deposition by the precursor alone, or a window's upper end, is therefore no sign that it's stable. In the other limit, if its carbon can also become graphite with no barrier, which may be too easy, the precursor alone first goes on depositing at 225 °C in rev-vdW-DF2. Only bare C atoms and chains become graphite, so any other fragments can jam the face, and delay that by over 100 K.", "rev-vdW-DF2": 498.0, "r²SCAN+rVV10": 523.0, "optB88-vdW": 323.0}, {"member": "MoO2(acac)2", "note": "As the precursor lands, a ligand already lets go of much of its hold on the metal, so its binding includes that, and its first barriers aren't those of the whole molecule. Whether a search finds such a form is partly chance, and can make similar precursors' binding differ by over 2 eV. The precursor's carbon has no sink in the model's main runs, so any that stays shuts the face, and limits the growth by assumption. A lack of deposition by the precursor alone, or a window's upper end, is therefore no sign that it's stable. In the other limit, if its carbon can also become graphite with no barrier, which may be too easy, the precursor alone first goes on depositing at 475 °C in rev-vdW-DF2. Only bare C atoms and chains become graphite, so any other fragments can jam the face, and delay that by over 100 K.", "rev-vdW-DF2": 748.0, "r²SCAN+rVV10": 773.0, "optB88-vdW": 548.0, "RPBE": 623.0}], "agreement": {"margin": 25.0, "all methods but RPBE": {"on_each_member's_sign": {"agree": 3, "disagree": 0}, "on_each_pair's_order": {"agree": 1, "disagree": 0, "too_close_to_tell": 2}}, "all methods": {"on_each_member's_sign": {"agree": 3, "disagree": 0}, "on_each_pair's_order": {"agree": 1, "disagree": 0, "too_close_to_tell": 2}}, "r²SCAN+rVV10 against rev-vdW-DF2": {"on_each_member's_sign": {"agree": 3, "disagree": 0}, "on_each_pair's_order": {"agree": 2, "disagree": 0, "too_close_to_tell": 1}, "mean_difference": 25.0, "mean_absolute_difference_as_percent_of_the_mean_size": 4.3, "mean_absolute_difference_in_changes_between_members_as_percent_of_their_mean_size": 0.0}, "optB88-vdW against rev-vdW-DF2": {"on_each_member's_sign": {"agree": 3, "disagree": 0}, "on_each_pair's_order": {"agree": 1, "disagree": 0, "too_close_to_tell": 2}, "mean_difference": -117.0, "mean_absolute_difference_as_percent_of_the_mean_size": 22.9, "mean_absolute_difference_in_changes_between_members_as_percent_of_their_mean_size": 90.0}}}, {"quantity": "the width of the film's window of self-limited growth up to 400 °C, in K (25 for each temperature in it)", "methods_and_checks": ["Our own mean-field simulations of thermal ALD on one face of the film, every 25 °C from 50 to 650 °C, with rate constants from plane-wave DFT: rev-vdW-DF2's structures and vibrations, and each functional's single points. Doses are 10 Pa of the precursor for 2 s and 100 Pa of each co-reactant for 10 s. optB88-vdW is close kin to rev-vdW-DF2, and RPBE has no dispersion, which can give a molecule a false barrier to landing. The model has only the film's own surface and buries free carbon only where a quantity says so, so it can miss the decomposition that ends a real window. It assumes that by-products never return, so that an uphill cycle can run, that a dose of Si or B limits itself, and that just one layer of a compound film can react in a cycle, and mixes freely. It also assumes that H and a co-reactant's own species don't crowd the precursor's, though in DFT's layers they do. Many windows rest on that, so a note gives rev-vdW-DF2's value with shared crowding where it differs. Each cycle has its own list of steps, whose choice can change a carbon-bearing precursor's growth hundreds of times, and decide whether there is any. A full layer can jam, since a step's products need their whole size in it, which can give a false lack of growth. Growth can be very sensitive to those sizes: making one residue 7% smaller cut one cycle's a hundredfold, and giving fragments that differ only in H their own sizes, in place of one, moved some onsets by over 200 K, in several functionals alike. Growth counts as the film's where it's near its composition, the precursor doesn't go on depositing with its residues, and no one foreign solid stays favoured, with over one atom a nm² of its foreign elements on the face, through all the doses (in unlimited growth, the precursor's) of the last cycle, or of most of the last ones where they swing. One usually is after some dose, so a real film may be impure. Growth doesn't count as self-limited where a longer dose of the precursor, or of a co-reactant with Al or Zn, was found to raise the deposit steeply, to several layers. All four functionals put every checked deposition from a halide, a carbonyl or RuO4 too far uphill, by about half of its enthalpy's mean size, so a lack of growth, or etching, may be false even where they agree. This model missed our pass mark against published processes (70% of each outcome right, and temperatures within 50 K, better than guessing their median and 75% in order). So did an earlier version, whose cases guided its changes. It ran at its own doses, on flat faces, and is fitted to no case, but wasn't built blind to any. Growth counted, self-limited or not, at any temperature that the paper tried, unless one foreign solid stayed favoured. The figures are rev-vdW-DF2's. Its new cases are too few for a pass. Of 6 processes that grew the metal, it grew it in 3, but all of those are just old cases with one more dose. In 6 that grew an oxide or a nitride, it grew no metal, but nothing else either. For 7 precursors, its temperatures of decomposition were a mean 219 K from the published ones (42% of the absolute temperature; +162 K with its sign), or 120 K (23%; +40 K) if their carbon can become graphite, against 85 K for guessing their median. Many of the published ones are only upper bounds, and one is disputed. On the old cases, which are no test of the changes, it grew the metal in 19 of the 24 that did (RPBE in 4, and rev-vdW-DF2 in 2 if every adsorbate crowds every other), and wrongly in 3 of the 11 that didn't. It was off by 78 K (16%; +58 K) in 18 lowest reported temperatures of growth, against 47 K for guessing, and by 267 K (50%; +255 K) in 8 of decomposition, or 126 K (24%; +37 K) with graphite, against 86 K. Temperatures outside 50 to 650 °C count as those ends, and without graphite 9 of the 15 precursors didn't decompose below 650 °C. Most of the processes that grew the metal burn the ligands of Ru, Rh or Ir, and none confirms the model's growth from a chloride, or of a silicide or an aluminide. The model also missed our pass mark on published processes for Co, Cu, Ni, Pt, W and four nitrides, with no silicide or aluminide among them. They were listed beforehand, but the model was then changed after runs on closely related cycles, and a few weren't calculated. In rev-vdW-DF2 it grew the metal in 13 of 15 that did (7 if every adsorbate crowds every other, and 4 in RPBE), though two of those were only a Cu precursor's own decomposition. The count stayed at 13 until more of nitrogen's steps were added, which made it 14, but that came after these results had been seen, so the gain is no test. It grew the metal in just 2 of 12 more that had been set aside as poorer tests. It grew a conducting nitride in 2 of 10 that did, and only from 450 °C. Of 28 that gave an oxide, another nitride or nothing, it wrongly grew the conductor in 11 (4 with that crowding), and nothing in 14. With O₂ or O₃ as the only co-reactant, all 12 processes of Co, Cu, Ni and W really gave oxides, but it gave the metal in 7. It was off by a mean 122 K (23% of the absolute temperature; +89 K with its sign) in 11 lowest reported temperatures of growth, most of all on the nitrides, against 79 K for guessing their median. In 11 temperatures of decomposition, many only bounds and none on Cu or Ni, it was off by 264 K (51%; +264 K), or 135 K (26%; +84 K) with graphite, against 66 K. Those figures count as 650 °C the 2 that didn't grow below that, and the 7 that didn't decompose (1 with graphite)."], "members": [{"member": "Mo((CH3)3CN)2(N(CH3)2)2", "note": "The precursor's carbon has no sink in the model's main runs, so any that stays shuts the face, and limits the growth by assumption. A lack of deposition by the precursor alone, or a window's upper end, is therefore no sign that it's stable. In the other limit, if its carbon can also become graphite with no barrier, which may be too easy, the precursor alone first goes on depositing at 225 °C in rev-vdW-DF2. Only bare C atoms and chains become graphite, so any other fragments can jam the face, and delay that by over 100 K.", "rev-vdW-DF2": 0.0, "r²SCAN+rVV10": 0.0, "optB88-vdW": 0.0, "RPBE": 0.0}, {"member": "Mo(N(CH3)2)4", "note": "The precursor's carbon has no sink in the model's main runs, so any that stays shuts the face, and limits the growth by assumption. A lack of deposition by the precursor alone, or a window's upper end, is therefore no sign that it's stable. In the other limit, if its carbon can also become graphite with no barrier, which may be too easy, the precursor alone first goes on depositing at 225 °C in rev-vdW-DF2. Only bare C atoms and chains become graphite, so any other fragments can jam the face, and delay that by over 100 K.", "rev-vdW-DF2": 0.0, "r²SCAN+rVV10": 0.0, "optB88-vdW": 0.0, "RPBE": 0.0}, {"member": "MoCl4", "note": "With shared crowding, 0 K. At 400 °C rev-vdW-DF2 favours solid MoSi2 after SiH4, by 0.87 eV an atom. The model keeps such atoms on top, for another dose to remove, so a real film may be less pure, or that solid. MoCl3 leaves as fast as its vapour pressure in the model allows at 350 to 425 °C in r²SCAN+rVV10; 375 °C in optB88-vdW. That rate is an upper bound, and the pressure can be several powers of ten off, so any etching, onset or end of growth there is unsure.", "rev-vdW-DF2": 50.0, "r²SCAN+rVV10": 0.0, "optB88-vdW": 75.0, "RPBE": 75.0}, {"member": "MoCl5", "note": "MoCl4 leaves as fast as its vapour pressure in the model allows at 75 °C in optB88-vdW. That rate is an upper bound, and the pressure can be several powers of ten off, so any etching, onset or end of growth there is unsure. At 75 °C in optB88-vdW the cycles don't settle, but swing, and their mean is given. Such swings need the model's uniform layer, and may not be real.", "rev-vdW-DF2": 0.0, "r²SCAN+rVV10": 0.0, "optB88-vdW": 0.0, "RPBE": 0.0}, {"member": "MoF6", "note": "With shared crowding, 0 K. At 350 °C rev-vdW-DF2 favours solid MoF3 after MoF6, by 0.35 eV an atom; and MoSi2 after SiH4, by 0.80 eV an atom. The model keeps such atoms on top, for another dose to remove, so a real film may be less pure, or that solid. MoF5 leaves as fast as its vapour pressure in the model allows at 50 to 75 °C in r²SCAN+rVV10. That rate is an upper bound, and the pressure can be several powers of ten off, so any etching, onset or end of growth there is unsure. Whether the film grows up to 400 °C in rev-vdW-DF2 is reversed if a metal atom can join or leave the film with one halogen, as at a kink. Near or below the simulated amounts of F*, DFT's layers rebuild the face or react, so their saturation is unsure, and a real face may go on reacting.", "rev-vdW-DF2": 125.0, "r²SCAN+rVV10": 0.0, "optB88-vdW": 125.0, "RPBE": 25.0}, {"member": "MoO2(acac)2", "note": "As the precursor lands, a ligand already lets go of much of its hold on the metal, so its binding includes that, and its first barriers aren't those of the whole molecule. Whether a search finds such a form is partly chance, and can make similar precursors' binding differ by over 2 eV. The precursor's carbon has no sink in the model's main runs, so any that stays shuts the face, and limits the growth by assumption. A lack of deposition by the precursor alone, or a window's upper end, is therefore no sign that it's stable. In the other limit, if its carbon can also become graphite with no barrier, which may be too easy, the precursor alone first goes on depositing at 475 °C in rev-vdW-DF2. Only bare C atoms and chains become graphite, so any other fragments can jam the face, and delay that by over 100 K.", "rev-vdW-DF2": 0.0, "r²SCAN+rVV10": 0.0, "optB88-vdW": 0.0, "RPBE": 0.0}, {"member": "MoO2Br2", "note": "MoO2Br or SiO leaves as fast as its vapour pressure in the model allows at 550 to 650 °C in rev-vdW-DF2; 525 to 550 °C in r²SCAN+rVV10; 500 to 650 °C in optB88-vdW; 425 to 525 °C in RPBE. That rate is an upper bound, and the pressure can be several powers of ten off, so any etching, onset or end of growth there is unsure. In rev-vdW-DF2 at 250 to 625 °C the cycles leave over 1.5 units of adsorbed oxide on each nm². Its crowding is from DFT's layers, which from 5 or 6 units a nm² are two storeys of linked oxide, so a real face may go on oxidising. Those curves are unsure among O*, and any oxyhalides keep their footprints. ", "rev-vdW-DF2": 0.0, "r²SCAN+rVV10": 0.0, "optB88-vdW": 0.0, "RPBE": 0.0}, {"member": "MoO2Cl2", "note": "MoO2Cl or MoO3 or SiO leaves as fast as its vapour pressure in the model allows at 550 to 650 °C in rev-vdW-DF2; 500 °C in r²SCAN+rVV10; 475 to 650 °C in optB88-vdW; 425 to 550 °C in RPBE. That rate is an upper bound, and the pressure can be several powers of ten off, so any etching, onset or end of growth there is unsure. In rev-vdW-DF2 at 250 to 650 °C the cycles leave over 1.5 units of adsorbed oxide on each nm². Its crowding is from DFT's layers, which from 5 or 6 units a nm² are two storeys of linked oxide, so a real face may go on oxidising. Those curves are unsure among O*, and any oxyhalides keep their footprints. ", "rev-vdW-DF2": 0.0, "r²SCAN+rVV10": 0.0, "optB88-vdW": 0.0, "RPBE": 0.0}, {"member": "MoO2I2", "note": "MoO2I or MoO3 or SiO leaves as fast as its vapour pressure in the model allows at 550 to 650 °C in rev-vdW-DF2; 525 to 650 °C in optB88-vdW; 425 to 550 °C in RPBE. That rate is an upper bound, and the pressure can be several powers of ten off, so any etching, onset or end of growth there is unsure. In rev-vdW-DF2 MoO2I2's dose is over 10,000 times its vapour pressure at 50 to 75 °C, so it would probably just condense there. The model doesn't let it, so any growth there may be false. In rev-vdW-DF2 at 225 to 650 °C the cycles leave over 1.5 units of adsorbed oxide on each nm². Its crowding is from DFT's layers, which from 5 or 6 units a nm² are two storeys of linked oxide, so a real face may go on oxidising. Those curves are unsure among O*, and any oxyhalides keep their footprints. ", "rev-vdW-DF2": 0.0, "r²SCAN+rVV10": 0.0, "optB88-vdW": 0.0, "RPBE": 0.0}, {"member": "MoOCl4", "rev-vdW-DF2": 0.0, "r²SCAN+rVV10": 0.0, "optB88-vdW": 0.0, "RPBE": 0.0}], "agreement": {"margin": 25.0, "all methods but RPBE": {"on_each_member's_sign": {"agree": 0, "disagree": 0, "too_close_to_tell": 10}, "on_each_pair's_order": {"agree": 0, "disagree": 0, "too_close_to_tell": 45}}, "all methods": {"on_each_member's_sign": {"agree": 0, "disagree": 0, "too_close_to_tell": 10}, "on_each_pair's_order": {"agree": 0, "disagree": 1, "too_close_to_tell": 44}}, "r²SCAN+rVV10 against rev-vdW-DF2": {"on_each_member's_sign": {"agree": 0, "disagree": 0, "too_close_to_tell": 10}, "on_each_pair's_order": {"agree": 0, "disagree": 0, "too_close_to_tell": 45}, "mean_difference": -17.5, "mean_absolute_difference_as_percent_of_the_mean_size": null, "mean_absolute_difference_in_changes_between_members_as_percent_of_their_mean_size": 100.0}, "optB88-vdW against rev-vdW-DF2": {"on_each_member's_sign": {"agree": 2, "disagree": 0, "too_close_to_tell": 8}, "on_each_pair's_order": {"agree": 17, "disagree": 0, "too_close_to_tell": 28}, "mean_difference": 2.5, "mean_absolute_difference_as_percent_of_the_mean_size": null, "mean_absolute_difference_in_changes_between_members_as_percent_of_their_mean_size": 15.3}, "RPBE against rev-vdW-DF2": {"on_each_member's_sign": {"agree": 1, "disagree": 0, "too_close_to_tell": 9}, "on_each_pair's_order": {"agree": 8, "disagree": 1, "too_close_to_tell": 36}, "mean_difference": -7.5, "mean_absolute_difference_as_percent_of_the_mean_size": null, "mean_absolute_difference_in_changes_between_members_as_percent_of_their_mean_size": 76.3}}}]}